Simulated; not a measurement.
{"capacitor": "A film of polar (Pca2₁) Hf₀.₅Zr₀.₅O₂ (001), 8 cation planes thick, at the polar bulk's lattice, between RhAl(110) electrodes, polarised upwards, with one O vacancy in the outermost layer at the top face", "model": "It's a periodic stack at 0 K, which starts as one domain with abrupt, coherent interfaces, though the search may move their outermost anions. One slab of the electrode joins the film's top to the next image's bottom, which shorts the capacitor. The cell's area is 79.2 Å², each plane has 6 of the film's cations, and the electrodes are strained onto it. The alloy is one ordered arrangement, with the same composition in every layer, so its gap can differ from a random alloy's. Unless a change is named, the film starts stoichiometric, with each face ending in half of a plane of O, one for each outermost cation. Polarisation is counted from the cubic fluorite's, with every O kept between its two planes of cations.", "method": "Plane-wave PAW DFT in VASP 6.6.1 at 520 eV, with 2 irreducible k-points, Gaussian smearing of 0.15 eV and no spin. For each face the learned potential PET-MAD proposed structures, from a basin-hopping search of the registry and the outermost atoms' places, at one orientation of the electrode. Where it found several low ones, they were ranked by three DFT steps each, in a film of 6 cation planes whose middle was held as in the bulk. The whole stack's atoms and its third cell vector were then relaxed in r²SCAN+rVV10, with PET-MAD proposing the steps. Every other method is a single point on that structure. In that relaxed stack PET-MAD tried 18 anions to take. After three DFT steps its best starts had 0.00 eV, 0.81 eV, 1.06 eV (from the unrelaxed site), 0.00 eV, 0.05 eV, 0.00 eV (from the unrelaxed site) and 0.00 eV over the one that was relaxed in r²SCAN+rVV10, as a neutral cell. The defect repeats every 79 Å² (1.3×10¹⁴ cm⁻²), with its nearest image 5.2 Å away. A defect can trade electrons with the electrodes, and a charged one is then a sheet of charge, which can cost more than a dilute one would. The O goes to O₂ at 0 K, with no zero-point energy or correction of the molecule's binding. Where atoms took each other's sites, the defect is given where it ended. The emptied site is carried with the cation planes beside it. The bands' shifts are those of the electrostatic potential at the cations. A barrier is the distance from the Fermi level to the film's band edge, extrapolated to its outermost cations along the straight line of the electrostatic potential at its middle's atoms, whose slope is the field. In a polar (001) fluorite that line is fitted with a tail from each face, which falls to 31% a plane, so its field is the one that the middle would have without the faces' distortions. r²SCAN+rVV10's edges are those of a crystal that repeats the film's middle, on a Γ-centred mesh and without spin–orbit coupling. A layer's offset is null where it lacks a fifth or more of the bulk's anions. The outermost layer has the O on both sides of the outermost cations.", "known_errors": "These energies have no measured values to be checked against. Faces of nearly the same energy can have very different barriers, and the search can miss a lower one. Between HfO₂, Hf₀.₅Zr₀.₅O₂ and ZrO₂ on one electrode, beyond the usual shift between those films, 30% of the barriers differed by over 0.25 eV (14% of their mean), and the worst by 2.5 eV, which can reverse the change on switching. So such a difference may come from the face that was found, and not from the film or electrode.", "numerical_checks": "The relaxation took 4 DFT points, and left a largest force of 0.028 eV/Å. A single point with spin ended with no moment over 0.05 µB.", "the_film's_bulk": {"lattice": "stress-free", "atoms_in_its_cell": 12, "that_cell's_r²SCAN+rVV10_edges_A": [5.245, 5.035, 5.057], "angles_deg": [90.0, 90.0, 90.0], "gaps_eV": {"r²SCAN+rVV10": 4.59, "PBEsol": 4.03, "LDA": 3.97, "RPBE": 4.14, "TASK": 5.33, "HSE06": 5.75}, "the_polar_phase's_r²SCAN+rVV10_polarisation_across_the_film_uC_per_cm2": 54.7, "its_PBEsol_optical_permittivity": 5.22}, "the_electrodes": {"crystal": "CsCl-type RhAl", "face": "RhAl(110)", "r²SCAN+rVV10_bulk_a_b_c_A": [2.975, 2.975, 2.975], "principal_strains_to_fit_the_film_percent": [3.6, 1.8], "atomic_planes": 5, "atoms_in_its_first_plane": {"Al": 6, "Rh": 6}}, "energy_to_make_it_eV": {"r²SCAN+rVV10": 4.28, "PBEsol": 3.96, "LDA": 4.4, "RPBE": 3.55, "the_methods_agree_in_sign": "yes", "PBEsol_on_a_finer_k-mesh": 3.99}, "without_the_defect": {"outcome": "It stays polar, with 111% of the bulk's polarisation across its middle.", "r²SCAN+rVV10_barriers_at_the_bottom_and_top_eV": {"for_electrons": [1.52, 2.22], "for_holes": [3.11, 2.41]}, "r²SCAN+rVV10_upward_field_MV_per_cm": 4.0}, "r²SCAN+rVV10_surroundings": {"the_emptied_site": {"height_above_the_bottom_cation_plane_A": 17.95, "its_nearest_atoms_before_A": "Hf 1.95; Zr 1.98; Rh 2.16; O 2.59; O 2.67; O 2.72; O 2.81; O 2.88", "and_after_A": "Hf 1.90; Zr 1.99; O 2.07; Rh 2.09; O 2.19; Al 2.77; O 2.88; O 2.94"}, "electrons_that_the_electrode's_own_atoms_gain_at_the_bottom_and_top_by_Bader": [0.01, 0.84], "cation_planes_from_the_bottom": {"height_A": [0.0, 2.49, 5.02, 7.55, 10.07, 12.59, 15.08, 17.53], "cations'_offset_above_their_layer's_anions_A": [null, 0.3, 0.31, 0.31, 0.32, 0.32, 0.33, null], "that_offset_in_the_bulk_A": [0.29, 0.29, 0.29, 0.29, 0.29, 0.29, 0.29, 0.29], "states_at_the_Fermi_level_per_eV_and_cation": [0.043, 0.002, 0.00017, 1.6e-05, 3e-05, 0.00032, 0.0042, 0.072], "cations'_mean_Bader_charge_e": [2.52, 2.67, 2.67, 2.67, 2.67, 2.67, 2.66, 2.35], "that_offset_without_the_defect_A": [null, 0.3, 0.32, 0.32, 0.32, 0.33, 0.34, null], "the_defect's_shift_of_the_bands_against_the_Fermi_level_eV": [-0.04, -0.06, -0.09, -0.11, -0.14, -0.18, -0.21, -0.15]}}, "r²SCAN+rVV10_structure": {"formula": "O95Hf24Zr24Al30Rh30", "cell_A": [[5.245, 0.0, 0.0], [0.005, 15.105, 0.0], [-1.615, -0.859, 31.06]], "only_these_atoms_are_printed": "those within 4.5 Å of the defect", "the_emptied_site_x_y_z_A": [1.6, 6.41, 17.95], "atoms_x_y_z_A": "Hf 5.04 4.89 14.98; Zr 2.45 7.64 15.08; O 3.30 5.85 15.57; O 0.76 6.52 15.94; O 1.22 4.06 16.31; O 3.96 3.58 16.35; O 3.97 8.56 16.40; O 1.30 8.95 16.49; O 2.09 1.99 17.28; Hf 0.14 2.61 17.44; Zr 2.74 4.85 17.46; Hf 0.11 7.51 17.54; Zr 2.82 9.94 17.61; O 3.66 6.50 18.03; Rh 4.37 3.63 19.85; Al 3.57 6.35 19.90; Rh 0.96 6.26 19.94; Rh 2.63 8.87 20.04; Al 1.75 3.71 20.06; Al 0.03 8.81 20.13; Al 1.76 7.48 22.03; Rh 2.65 4.99 22.07"}, "run_times": ["r²SCAN+rVV10 relaxation of the film's bulk crystal in VASP (12 atoms): 974 s on 32 vCPUs (AMD EPYC).", "r²SCAN+rVV10, PBEsol, LDA, RPBE, TASK band edges of the film's bulk crystal in VASP (12 atoms): 110 s on 32 vCPUs (AMD EPYC).", "HSE06 band edges of the film's bulk crystal in VASP (12 atoms): 2,856 s on 32 vCPUs (AMD EPYC).", "r²SCAN+rVV10 Berry phases and PBEsol optical permittivity of the film's bulk crystal in VASP (12 atoms): 1,084 s on 32 vCPUs (AMD EPYC).", "r²SCAN+rVV10 relaxation of an electrode's bulk crystal in VASP (2 atoms): 98 s on 16 vCPUs (AMD EPYC).", "r²SCAN+rVV10 relaxation and single points of a molecule in VASP (2 atoms): 313 s on 16 vCPUs (AMD EPYC).", "search for an interface's structure with the learned potential PET-MAD, 2 runs (132 atoms): 497 to 807 s each on 32 vCPUs (AMD EPYC, Intel Xeon).", "first relaxation of a capacitor with the learned potential PET-MAD, 8 runs (168 to 204 atoms): 19 to 25 s each on 8 vCPUs (AMD EPYC, Intel Xeon).", "r²SCAN+rVV10 relaxation of a capacitor in VASP, with steps from PET-MAD, 15 runs (168 to 204 atoms): 1,923 to 5,579 s each on 32 vCPUs (AMD EPYC, Intel Xeon).", "search for a defect's site with the learned potential PET-MAD, 3 runs (204 atoms): 133 to 196 s each on 32 vCPUs (AMD EPYC, Intel Xeon).", "r²SCAN+rVV10 single point of a capacitor in VASP, with Bader charges by critic2, 2 runs (203 to 204 atoms): 1,823 to 2,346 s each on 32 vCPUs (AMD EPYC, Intel Xeon).", "PBEsol, LDA, RPBE single points of a capacitor in VASP, 2 runs (203 to 204 atoms): 1,388 to 1,515 s each on 32 vCPUs (AMD EPYC).", "PBEsol single point of a capacitor in VASP, 2 runs (203 to 204 atoms): 1,392 to 1,497 s each on 32 vCPUs (AMD EPYC).", "r²SCAN+rVV10 single point of a capacitor with spin in VASP, 2 runs (203 to 204 atoms): 3,415 to 4,720 s each on 32 vCPUs (AMD EPYC).", "TASK single point of a capacitor in VASP (204 atoms): 2,395 s on 32 vCPUs (AMD EPYC).", "r²SCAN+rVV10 band edges and Berry phase of a crystal that repeats the film's middle in VASP (12 atoms): 101 s on 32 vCPUs (AMD EPYC)."]}